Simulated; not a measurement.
{"series": "Wet etching by F⁻, with 3 further water molecules: Si–OH, with H or SiH₃ on the centre", "what_changes": "the number of SiH₃ groups on the centre", "about": "These values are gathered from the members' own records, and the series may have further members that aren't given here. A pair of members is compared in the methods that have both. The methods disagree on it if two put it in opposite orders, each by more than any stated margin, and it's otherwise too close to tell if one is within that margin. Signs are counted likewise. A percentage is null where the mean size is within the margin. Agreement between methods doesn't show that they're right.", "quantities": [{"quantity": "the free-energy barrier at 25 °C, in kJ/mol, as the largest rise from the separate reactants, their complex or an intermediate", "methods_and_checks": ["Each cluster is a free molecule, whose name gives the bond that breaks after a dash, or as atoms 1 and 2 of its SMILES, and one step's rate isn't a film's etch rate. The functionals' values are def2-TZVPD single points by PySCF 2.15.1, in SMD water unless another continuum is named, on B3LYP-D4's structures, which a learned potential proposed, and with B3LYP-D4's vibrations. Any CCSD(T) is Psi4 1.11's DLPNO, with MP2's correction to the basis limit and ωB97M-V's solvation. The separate reactants are the cluster alone, and the etchant with its waters, each at 1 mol/L but for water, which is pure. Every method's barrier is along the path whose top is the lowest found by ωB97M-V, though it may start from a minimum beside that path, and every method's highest free energy is on that same path, which needn't be the lowest by the other methods. These calculations missed their check against measurements. ωB97M-V's barriers are 13 kJ/mol (17%) off on average for molecules in water, and order 49 of 53 clearly different pairs rightly, but its differences are about as far off as the measured ones are large. Against films' etch rates it's 27 kJ/mol (30%) off for Si, Ge and their compounds, and 44 (54%) too low for metals' oxides. It orders only 24 of 35 clear pairs of films rightly, and wrongly makes nitride faster than silica in dilute HF, and Ge slower than Si in H₂O₂."], "members": [{"member": "SiH₃–OH", "note": "Associative. Its record lists a doubt.", "ωB97M-V": 82.6, "PBE0-D3(BJ)": 80.3, "r²SCAN-D4": 76.8, "LC-ωPBE-D3(BJ)": 87.5, "CCSD(T)": 82.6, "ωB97M-V in C-PCM": 86.2}, {"member": "SiH₂(SiH₃)–OH", "note": "Associative. Its record lists a doubt.", "ωB97M-V": 88.3, "PBE0-D3(BJ)": 86.7, "r²SCAN-D4": 81.4, "LC-ωPBE-D3(BJ)": 93.5, "CCSD(T)": 89.3, "ωB97M-V in C-PCM": 93.4}, {"member": "SiH(SiH₃)₂–OH", "note": "Associative. Its record lists a doubt.", "ωB97M-V": 87.4, "PBE0-D3(BJ)": 90.1, "r²SCAN-D4": 83.4, "LC-ωPBE-D3(BJ)": 94.6, "CCSD(T)": 95.1, "ωB97M-V in C-PCM": 87.5}], "agreement": {"margin": 4.0, "all methods": {"on_each_member's_sign": {"agree": 3, "disagree": 0}, "on_each_pair's_order": {"agree": 1, "disagree": 1, "too_close_to_tell": 1}}, "PBE0-D3(BJ) against ωB97M-V": {"on_each_member's_sign": {"agree": 3, "disagree": 0}, "on_each_pair's_order": {"agree": 2, "disagree": 0, "too_close_to_tell": 1}, "mean_difference": -0.4, "mean_absolute_difference_as_percent_of_the_mean_size": 2.6, "mean_absolute_difference_in_changes_between_members_as_percent_of_their_mean_size": null}, "r²SCAN-D4 against ωB97M-V": {"on_each_member's_sign": {"agree": 3, "disagree": 0}, "on_each_pair's_order": {"agree": 2, "disagree": 0, "too_close_to_tell": 1}, "mean_difference": -5.57, "mean_absolute_difference_as_percent_of_the_mean_size": 6.5, "mean_absolute_difference_in_changes_between_members_as_percent_of_their_mean_size": null}, "LC-ωPBE-D3(BJ) against ωB97M-V": {"on_each_member's_sign": {"agree": 3, "disagree": 0}, "on_each_pair's_order": {"agree": 2, "disagree": 0, "too_close_to_tell": 1}, "mean_difference": 5.77, "mean_absolute_difference_as_percent_of_the_mean_size": 6.7, "mean_absolute_difference_in_changes_between_members_as_percent_of_their_mean_size": null}, "CCSD(T) against ωB97M-V": {"on_each_member's_sign": {"agree": 3, "disagree": 0}, "on_each_pair's_order": {"agree": 2, "disagree": 0, "too_close_to_tell": 1}, "mean_difference": 2.9, "mean_absolute_difference_as_percent_of_the_mean_size": 3.4, "mean_absolute_difference_in_changes_between_members_as_percent_of_their_mean_size": null}, "ωB97M-V in C-PCM against ωB97M-V": {"on_each_member's_sign": {"agree": 3, "disagree": 0}, "on_each_pair's_order": {"agree": 1, "disagree": 0, "too_close_to_tell": 2}, "mean_difference": 2.93, "mean_absolute_difference_as_percent_of_the_mean_size": 3.4, "mean_absolute_difference_in_changes_between_members_as_percent_of_their_mean_size": null}}}, {"quantity": "the path's highest free energy above the separate reactants at 25 °C, in kJ/mol", "methods_and_checks": ["Each cluster is a free molecule, whose name gives the bond that breaks after a dash, or as atoms 1 and 2 of its SMILES, and one step's rate isn't a film's etch rate. The functionals' values are def2-TZVPD single points by PySCF 2.15.1, in SMD water unless another continuum is named, on B3LYP-D4's structures, which a learned potential proposed, and with B3LYP-D4's vibrations. Any CCSD(T) is Psi4 1.11's DLPNO, with MP2's correction to the basis limit and ωB97M-V's solvation. The separate reactants are the cluster alone, and the etchant with its waters, each at 1 mol/L but for water, which is pure. Every method's barrier is along the path whose top is the lowest found by ωB97M-V, though it may start from a minimum beside that path, and every method's highest free energy is on that same path, which needn't be the lowest by the other methods. These calculations missed their check against measurements. ωB97M-V's barriers are 13 kJ/mol (17%) off on average for molecules in water, and order 49 of 53 clearly different pairs rightly, but its differences are about as far off as the measured ones are large. Against films' etch rates it's 27 kJ/mol (30%) off for Si, Ge and their compounds, and 44 (54%) too low for metals' oxides. It orders only 24 of 35 clear pairs of films rightly, and wrongly makes nitride faster than silica in dilute HF, and Ge slower than Si in H₂O₂."], "members": [{"member": "SiH₃–OH", "ωB97M-V": 82.6, "PBE0-D3(BJ)": 80.3, "r²SCAN-D4": 76.8, "LC-ωPBE-D3(BJ)": 87.5, "CCSD(T)": 82.6, "ωB97M-V in C-PCM": 86.2}, {"member": "SiH₂(SiH₃)–OH", "ωB97M-V": 88.3, "PBE0-D3(BJ)": 86.7, "r²SCAN-D4": 81.4, "LC-ωPBE-D3(BJ)": 93.5, "CCSD(T)": 89.3, "ωB97M-V in C-PCM": 93.4}, {"member": "SiH(SiH₃)₂–OH", "ωB97M-V": 87.4, "PBE0-D3(BJ)": 90.1, "r²SCAN-D4": 83.4, "LC-ωPBE-D3(BJ)": 94.6, "CCSD(T)": 95.1, "ωB97M-V in C-PCM": 87.5}], "agreement": {"margin": 4.0, "all methods": {"on_each_member's_sign": {"agree": 3, "disagree": 0}, "on_each_pair's_order": {"agree": 1, "disagree": 1, "too_close_to_tell": 1}}, "PBE0-D3(BJ) against ωB97M-V": {"on_each_member's_sign": {"agree": 3, "disagree": 0}, "on_each_pair's_order": {"agree": 2, "disagree": 0, "too_close_to_tell": 1}, "mean_difference": -0.4, "mean_absolute_difference_as_percent_of_the_mean_size": 2.6, "mean_absolute_difference_in_changes_between_members_as_percent_of_their_mean_size": null}, "r²SCAN-D4 against ωB97M-V": {"on_each_member's_sign": {"agree": 3, "disagree": 0}, "on_each_pair's_order": {"agree": 2, "disagree": 0, "too_close_to_tell": 1}, "mean_difference": -5.57, "mean_absolute_difference_as_percent_of_the_mean_size": 6.5, "mean_absolute_difference_in_changes_between_members_as_percent_of_their_mean_size": null}, "LC-ωPBE-D3(BJ) against ωB97M-V": {"on_each_member's_sign": {"agree": 3, "disagree": 0}, "on_each_pair's_order": {"agree": 2, "disagree": 0, "too_close_to_tell": 1}, "mean_difference": 5.77, "mean_absolute_difference_as_percent_of_the_mean_size": 6.7, "mean_absolute_difference_in_changes_between_members_as_percent_of_their_mean_size": null}, "CCSD(T) against ωB97M-V": {"on_each_member's_sign": {"agree": 3, "disagree": 0}, "on_each_pair's_order": {"agree": 2, "disagree": 0, "too_close_to_tell": 1}, "mean_difference": 2.9, "mean_absolute_difference_as_percent_of_the_mean_size": 3.4, "mean_absolute_difference_in_changes_between_members_as_percent_of_their_mean_size": null}, "ωB97M-V in C-PCM against ωB97M-V": {"on_each_member's_sign": {"agree": 3, "disagree": 0}, "on_each_pair's_order": {"agree": 1, "disagree": 0, "too_close_to_tell": 2}, "mean_difference": 2.93, "mean_absolute_difference_as_percent_of_the_mean_size": 3.4, "mean_absolute_difference_in_changes_between_members_as_percent_of_their_mean_size": null}}}]}